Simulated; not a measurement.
{"formula": "RbIn(CO3)2", "space_group": "R-3", "property": "band gap", "method": {"name": "HSE06, without phonons or spin–orbit coupling, but for the values that name the coupling", "program": "dft", "known_error": "In our tests on crystals other than halides to which it gave 4 to 6 eV, HSE06 missed 14 measured band gaps by 0.4 eV on average, nearly always too narrow, and 28 edges of absorption by as much, either way."}, "notes": ["Coordinates of k are in the reciprocal axes of the conventional cell."], "values": {"band_gap_eV": 5.34, "gap_type": "indirect", "valence_top_at": "zone-boundary point k = (0.5, 0, 0.5)", "conduction_bottom_at": "Γ", "least_direct_gap_eV": 5.94, "least_direct_gap_at": "Γ", "band_gap_with_spin_orbit_eV": 5.34}, "structure": {"cell": {"a": 4.984, "c": 19.69}, "sites": [["Rb", "3a", 0, 0, 0], ["In", "3b", 0, 0, 0.5], ["C", "6c", 0, 0, 0.2277], ["O", "18f", 0.0367, 0.2742, 0.2294]], "relaxed_in": "r²SCAN", "starting_structure": "a guess, made by putting other elements into another crystal's structure, and relaxing or resizing it with learned potentials"}, "ground_state": {"method": "r²SCAN", "program": "dft", "energy_above_hull_meV_per_atom": 0, "band_gap_eV": 4.11, "magnetic_order": "none"}, "notes_on_the_results": {"notes": ["Spin–orbit coupling doesn't change the gap in r²SCAN on this structure, and so is taken not to change HSE06's."]}, "run_times": {"this_property": ["HSE06 single point with band energies (10 atoms, 49 k-points, bands at 3 k-points): 13 s on 16 vCPUs (Intel Xeon).", "r²SCAN+SOC single point with band energies (10 atoms, 81 k-points, with a search for the band edges over many further k-points): 8 s on 16 vCPUs (Intel Xeon).", "Together these used 5.6 vCPU-minutes.", "Of these, the runs added for a study of the band edges with spin–orbit coupling (methods run: r²SCAN+SOC) used 2.1 vCPU-minutes.", "A calculation may also rest on runs that weren't added for it."]}}